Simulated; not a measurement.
{"film": "amorphous In–Ga–Zn oxide (In:Ga:Zn = 4:1:1)", "defect": "a doubly ionised oxygen vacancy", "series": "Oxygen vacancies in whole cells of amorphous In–Ga–Zn oxides, from film to film", "method": "Plane-wave PAW DFT in our DFT code, at the one k-point (¼, ¼, ¼) and at the film's own fixed lattice. r²SCAN found the structures, with the middle of a smooth cutoff at 330 eV in the searches and then at 540 eV. HSE06, DD-PBE0 and HISS are single points at those structures, at 510 eV. DD-PBE0 has 1/ε∞ = 0.257 of exact exchange, by the film's calculated ε∞, and HISS is a double range-separated hybrid. An even number of electrons was relaxed without spin, and then tested for a lower magnetic state in r²SCAN, but not in the hybrids. \"HSE06, relaxed\" has each structure converged again in HSE06. The search alone was at the k-point (½, ½, ½). A site is named by the metals about its O in the perfect film. A vacancy's site is the O's place that is left over when all O are matched to those by the least movement. The vacancy was relaxed at every O, and again with each near O halfway into it. Further starts came from a learned potential, which relaxed nine hard shakes at every O, and annealed the 16 lowest sites for 16 ps at up to 900 K. The neutral vacancy was relaxed at every O and about the lowest ionised forms, with metals drawn together, but had no anneal of its own, which may raise the level. A neutral form counts only if it keeps its electrons, though one that gives them to the conduction band may lie lower. A minimum or a hop wasn't kept if its atoms that move over 0.5 Å (16 or more, for a neutral form) form a chain across the cell, and so join their own images. A glass can relax for good when it's disturbed. So at low or limiting minima the defect was undone and the film relaxed, and any gain of over 0.05 eV was added back there, and at each minimum that is nearer to that film than to the first. That test can miss a gain, so a low site may still owe some of its depth to one. It can also find a gain that a form hadn't taken, which puts that form too high. A vacancy's O was put back in its own place and in other holes, 24 of them for the lowest sites. Hops between those minima were then tried in rounds, the likeliest to carry the flow first, by nudged elastic bands, and each saddle was converged and relaxed down both sides. It gets the lesser of their gains, and lies no lower than either. A converged elastic band also joins its own ends, at its top, and a low one that failed to was run longer, with twice the images. A band can step over a narrow saddle or a gain, or pass through a minimum or a hop that spans the cell, and so may join its ends too low. A minimum's chain across the cell was counted from the first film. But once the search had ended, up to two refused minima of charge +2 were tested further, if they lay over 0.05 eV under the lowest and had no chain as counted from a film that had relaxed for good. Each was kept if it stayed that low after more tests for a gain, and also after allowing for its change against plain vacancies in a cell four times as large. A gain that those tests found was also added back at any kept minimum that is nearer to its film than to every earlier one. The long-range barrier is the top of the lowest way that was found from a site to its own periodic image, over the cell's lowest site, without the zero-point energy. The diffusivity D is that of one defect in equilibrium on the whole periodic network, as the mean of three axes. The search aims at the lowest way in any direction, so D is often that of one channel, which repeats from cell to cell. Rates are from harmonic transition-state theory with quantum modes and no thermal expansion, times Skodje and Truhlar's tunnelling factor for a parabolic barrier. A prefactor is one saddle's rate divided by exp(−barrier/kT), so it includes the zero-point energy, which the barrier leaves out. Every method's rate has r²SCAN's prefactor, in which any other mode within 15 cm⁻¹ of zero counts as 15. The modes are the whole cell's, at the search's settings. A site's share of the time includes its vibrations' free energy, and a rate from the lowest site counts only for that site's share. Only the sites and saddles that matter most were converged at 540 eV, and have their own hybrids and modes. The rest keep the search's energies, moved as those moved on average, though a hybrid can reorder them by a few tenths of an eV. A linear fit of ours, of the hybrids' energies to interatomic distances, then picked any further minima of charge +2 that a hybrid might put under the lowest, and up to three of those were converged too. One was passed over if it lay in another relaxed film, or if its own or a neighbour's undoing showed a gain in r²SCAN, or by that fit one of over half its depth in a hybrid. No value is the fit's. It also picked saddles to converge, where their assumed heights made a hybrid's way across seem too low or too high. A step's free energy is never taken as lower than that of either end. Where unconverged minima more than halved D in that way, the weightiest were converged too. A missed hop would make D too low, and a missed deeper site too high. A real film also has rarer and deeper sites than one cell, and other defects that trap, so fewer defects should move more slowly there. A formation energy has the Fermi level at the same method's conduction edge, with the atoms at rest, counts O from ½O₂ and H from ½H₂, and has Kumagai and Oba's correction for a charge's images, as the mean over the cell's converged structures at that charge. The level is the Fermi level at which the lowest forms that were found at the two charges tie, wherever they lie in the cell. It's counted from that edge, so one in the gap is negative. D is the vacancy's, as the net flow of O that it carries, and not a tracer's. D at the edge is for the Fermi level at the conduction edge, if the ionised vacancy freely becomes the cell's lowest neutral one, which is assumed not to move. That one's hops would raise it, and a lower neutral form would lower it. It leaves out the charge +1, and the change in vibrations between those two. In, Ga and Zn count as bonded to O within 2.65, 2.35 and 2.5 Å, and to H within 2.45, 2.2 and 2.25. A bond to O is broken or made if it passes that by 0.15 Å on both sides.", "film's_making": "The film is modelled by 7 cubic, periodic and stoichiometric cells of 174 atoms, with no surface and no hydrogen of their own. A learned potential cooled each from a melt, at 10 K/ps from 1,900 to 700 K, at no pressure. 1 more of this film's cells was dropped for beginning to crystallise. r²SCAN relaxed the cells to zero pressure, though a cube keeps a shear stress of about 1 GPa, and aged them: it put a vacancy (neutral, and +2) or a proton at each O, or a hydride beside each metal atom, relaxed, undid that and relaxed again, and kept any form that was over 0.04 eV lower with no O–O or metal–metal bond. A wider search can still find lower ones. A sputtered or ALD film isn't made so, and its structure may differ.", "known_errors": "An ionised vacancy's change fills much of so small a cell, so one cell's figures are rough. In six cells of different compositions, r²SCAN's search went on with more starts at every O, about 65% more hops and a longer anneal at 1,000 K. That found a lower way across in three, by 0.10 to 0.32 eV, and moved the barrier by 0.13 eV (root mean square; 9%) and D at 300 °C by 0.9 of a decade. In 12 cells the lowest site and the two weightiest saddles were converged again in a cell eight times as large, in r²SCAN at the lower cutoff and with no new search. The heights of 19 saddles moved by 0.27 eV (root mean square; 19% of the mean barrier), and by up to 0.8, while 5 didn't converge. None of those cells was of lowered density. A minimum that is nearer to several relaxed films than to the first takes the greatest of their gains, which may be too much. At the search's own sites every method takes r²SCAN's gain, which the lowest has in about a third of the cells. Some of a site's depth in a hybrid may be a gain of the film's that r²SCAN lacks. The remaining tests were of single hops in such films. At the full cutoff and with opposite finite differences, 12 hops' r²SCAN prefactors moved by 0.08 of a decade (root mean square; 20%), but the harmonic approximation itself wasn't tested. At the same structures, 31 r²SCAN barriers differed in VASP by 0.05 eV (root mean square; 6%). Against the RPA at the same structures, 36 barriers of defects with H were on average 12% lower in r²SCAN, and 7 to 8% in HSE06 and DD-PBE0, while HISS's scattered by 12%. For 24 of bare vacancies, the root mean square difference was 5% in HSE06 and DD-PBE0, 10% in r²SCAN and 14% in HISS.", "lab_check": "We found no measured barrier or rate that is known to be this defect's, so these values are unchecked. Models of films' anneals and transistors' drift that were built on like calculations have missed their tests against measurements.", "cell": {"name": "cell 2", "atoms": "In48 Ga12 Zn12 O102", "side_Å": 13.23, "film's_density_g/cm³": 6.37, "defects_per_cm³": "4e+20"}, "search": "727 relaxations and 630 tried hops gave 555 minima and 343 saddles that were kept. Of those, 7 sites and 15 tops were converged at 540 eV and kept, which in r²SCAN at 300 °C have 89% of the defect's time and 54% of the resistance. The main ones are given.", "lowest_sites": [{"site": "O 136 (In4)", "film's_change": {"furthest_move": "O by 1.84 Å", "move_over_0.5_Å": "8 O, 2 Zn, 1 Ga and 2 In", "bonds_broken": "4 In–O, 3 Ga–O and 2 Zn–O", "bonds_made": "4 In–O, 1 Ga–O and 3 Zn–O"}, "over_the_lowest_eV": {"r²SCAN": 0.0, "HSE06": 0.1, "DD-PBE0": 0.11, "HSE06, relaxed": 0.14}, "share_of_the_defect's_time_in_r²SCAN": {"100 °C": "62%", "400 °C": "35%"}, "notes": ["Here or in a minimum beside it the film itself has relaxed for good, for which 0.28 eV, from the search, was added to every method's energy."]}, {"site": "O 136 (In4)", "film's_change": {"furthest_move": "O by 1.55 Å", "move_over_0.5_Å": "6 O and 1 Ga", "bonds_broken": "4 In–O, 2 Ga–O and 1 Zn–O", "bonds_made": "5 In–O and 1 Ga–O"}, "over_the_lowest_eV": {"r²SCAN": 0.03, "HSE06": 0.18, "DD-PBE0": 0.18, "HISS": 0.36, "HSE06, relaxed": 0.21}, "share_of_the_defect's_time_in_r²SCAN": {"100 °C": "21%", "400 °C": "19%"}}, {"site": "O 143 (InGaZn2)", "film's_change": {"furthest_move": "O by 0.73 Å", "move_over_0.5_Å": "1 O", "bonds_broken": "1 In–O", "bonds_made": "1 Zn–O"}, "over_the_lowest_eV": {"r²SCAN": 0.03, "HSE06": 0.0, "DD-PBE0": 0.0, "HISS": 0.04, "HSE06, relaxed": 0.01}, "share_of_the_defect's_time_in_r²SCAN": {"100 °C": "10%", "400 °C": "15%"}}, {"site": "O 143 (InGaZn2)", "film's_change": {"furthest_move": "In by 1.24 Å", "move_over_0.5_Å": "1 In, 5 O and 1 Ga", "bonds_broken": "5 In–O and 1 Ga–O", "bonds_made": "2 In–O, 1 Ga–O and 1 Zn–O"}, "over_the_lowest_eV": {"r²SCAN": 0.1, "HSE06": 0.02, "DD-PBE0": 0.02, "HISS": 0.0, "HSE06, relaxed": 0.0}, "share_of_the_defect's_time_in_r²SCAN": {"100 °C": "0%", "400 °C": "2%"}, "notes": ["Here or in a minimum beside it the film itself has relaxed for good, for which 0.13 eV, from the search, was added to every method's energy."]}], "lowest_way_across_in_r²SCAN": {"steps": 22, "sites": "O 170 (In2Zn), O 169 (In2Zn), O 143 (InGaZn2), O 141 (In4), O 154 (In2Ga), O 79 (In2Ga2), O 73 (InGa2), O 136 (In4), O 135 (In2Ga), O 139 (In2Zn2), O 81 (In2Zn2), O 170 (In2Zn)"}, "limiting_steps": [{"step": "the film rearranges about the defect", "top": "a saddle", "sites": ["In4"], "O_moves_Å": 0.65, "film's_change": {"furthest_move": "Ga by 1.27 Å", "move_over_0.5_Å": "1 Ga, 2 Zn and 2 O", "bonds_broken": "1 Ga–O and 2 Zn–O", "bonds_made": "1 Ga–O and 1 Zn–O"}, "moving_O's_metals": "Zn at 1.98 Å (3 O), Zn at 2.04 Å (4 O), In at 2.15 Å (5 O)", "atoms_within_3.5_Å_of_the_moving_O_xyz": "O 0.00 0.00 0.00; Zn -0.74 -0.48 -1.78; Zn 1.73 0.15 1.06; In -0.76 1.93 0.58; Ga -0.32 -1.97 1.29; O 0.64 -0.92 2.46; O 1.41 2.08 1.37; O 0.13 -2.98 -0.11; O 0.35 0.55 -3.00; O -2.11 -1.91 1.23; O -2.01 1.44 2.12; O -1.42 2.65 -1.35; O -2.03 -1.83 -1.93", "imaginary_wavenumber_cm⁻¹": 136, "over_the_lowest_site_eV": {"r²SCAN": 1.54, "HSE06": 1.54, "HISS": 1.65, "HSE06, relaxed": 1.56}, "prefactor_from_r²SCAN's_lowest_site_THz": {"100 °C": 17.0, "200 °C": 21.0, "300 °C": 24.0, "400 °C": 26.0}, "share_of_the_network's_resistance_in_r²SCAN": {"100 °C": "29%", "400 °C": "17%"}}, {"step": "O moves into the vacancy", "top": "a saddle", "sites": ["InGaZn2", "In4"], "O_moves_Å": 2.15, "film's_change": {"furthest_move": "O by 2.15 Å", "move_over_0.5_Å": "6 O", "bonds_broken": "2 In–O, 1 Ga–O and 1 Zn–O", "bonds_made": "2 In–O, 1 Ga–O and 1 Zn–O"}, "moving_O's_metals": "Zn at 1.97 Å (4 O), In at 2.15 Å (5 O), In at 2.16 Å (5 O)", "atoms_within_3.5_Å_of_the_moving_O_xyz": "O 0.00 0.00 0.00; Zn 0.48 -1.53 1.15; In 0.38 2.03 -0.58; In -2.15 0.05 -0.16; Ga 0.02 1.08 2.18; O -1.28 1.86 0.95; O 2.32 -1.45 0.66; O -2.08 -1.86 -1.01; O 0.39 -0.57 2.98; O 2.47 1.75 -0.52; O -1.00 -2.73 1.61; O 1.82 1.76 2.19; O -2.70 0.96 -1.96", "imaginary_wavenumber_cm⁻¹": 106, "over_the_lowest_site_eV": {"r²SCAN": 1.48, "HSE06": 1.41, "DD-PBE0": 1.41, "HISS": 1.43, "HSE06, relaxed": 1.41}, "prefactor_from_r²SCAN's_lowest_site_THz": {"100 °C": 3.7, "200 °C": 5.0, "300 °C": 5.9, "400 °C": 6.6}, "share_of_the_network's_resistance_in_r²SCAN": {"100 °C": "18%", "400 °C": "24%"}}, {"step": "the film rearranges about the defect", "top": "a saddle", "sites": ["In2Zn"], "O_moves_Å": 1.46, "film's_change": {"furthest_move": "O by 1.46 Å", "move_over_0.5_Å": "4 O", "bonds_broken": "1 In–O, 2 Ga–O and 2 Zn–O", "bonds_made": "2 In–O and 1 Zn–O"}, "moving_O's_metals": "Ga at 1.81 Å (4 O), Zn at 1.94 Å (4 O), Zn at 2.07 Å (5 O)", "imaginary_wavenumber_cm⁻¹": 75, "over_the_lowest_site_eV": {"HSE06": 1.57, "DD-PBE0": 1.57, "HISS": 1.76}, "prefactor_from_r²SCAN's_lowest_site_THz": {"100 °C": 3.8, "200 °C": 4.5, "300 °C": 5.0, "400 °C": 5.2}, "share_of_the_network's_resistance_in_r²SCAN": {"100 °C": "10%", "400 °C": "4%"}}, {"step": "the film rearranges about the defect", "top": "a saddle", "sites": ["In2Zn"], "O_moves_Å": 1.51, "film's_change": {"furthest_move": "O by 1.51 Å", "move_over_0.5_Å": "4 O and 1 Zn", "bonds_broken": "2 In–O, 1 Ga–O and 3 Zn–O", "bonds_made": "1 In–O"}, "moving_O's_metals": "Ga at 1.81 Å (4 O), Zn at 1.99 Å (5 O), Zn at 2.01 Å (5 O)", "imaginary_wavenumber_cm⁻¹": 71, "over_the_lowest_site_eV": {"r²SCAN": 1.49, "HSE06": 1.53, "DD-PBE0": 1.53, "HISS": 1.69}, "prefactor_from_r²SCAN's_lowest_site_THz": {"100 °C": 0.16, "200 °C": 0.21, "300 °C": 0.24, "400 °C": 0.26}, "share_of_the_network's_resistance_in_r²SCAN": {"100 °C": "1%", "400 °C": "0%"}, "sets_the_barrier_in": ["r²SCAN", "HSE06, relaxed"]}, {"step": "O moves into the vacancy", "top": "a saddle", "sites": ["In3Ga", "In4"], "film's_change": {"furthest_move": "O by 1.55 Å", "move_over_0.5_Å": "4 O", "bonds_broken": "1 In–O and 1 Ga–O", "bonds_made": "2 In–O"}, "moving_O's_metals": "Ga at 1.94 Å (5 O), In at 2.02 Å (5 O)", "atoms_within_3.5_Å_of_the_moving_O_xyz": "O 0.00 0.00 0.00; Ga -0.86 0.82 1.53; In -0.10 -2.01 -0.17; O -0.36 2.48 0.87; O -2.62 -0.01 0.97; In 2.38 0.69 -1.32; In -2.50 0.91 -1.07; O -0.07 0.28 3.12; O 1.41 2.56 -1.25; O 0.02 -2.34 -2.34; O 3.03 1.40 0.57; In 1.63 2.96 0.84", "imaginary_wavenumber_cm⁻¹": 78, "over_the_lowest_site_eV": {"r²SCAN": 1.65, "HISS": 1.54}, "prefactor_from_r²SCAN's_lowest_site_THz": {"100 °C": 0.08, "200 °C": 0.11, "300 °C": 0.13, "400 °C": 0.15}, "share_of_the_network's_resistance_in_r²SCAN": {"100 °C": "0%", "400 °C": "0%"}, "sets_the_barrier_in": ["HSE06", "DD-PBE0"]}, {"step": "O moves into the vacancy", "top": "a saddle", "sites": ["In3Ga", "In4"], "O_moves_Å": 2.34, "film's_change": {"furthest_move": "O by 2.34 Å", "move_over_0.5_Å": "6 O and 1 Ga", "bonds_broken": "3 In–O and 2 Ga–O", "bonds_made": "4 In–O and 1 Ga–O"}, "moving_O's_metals": "In at 2.21 Å (5 O), In at 2.38 Å (5 O), In at 2.50 Å (6 O)", "imaginary_wavenumber_cm⁻¹": 69, "over_the_lowest_site_eV": {"HSE06": 1.48, "DD-PBE0": 1.48}, "prefactor_from_r²SCAN's_lowest_site_THz": {"100 °C": 0.42, "200 °C": 0.6, "300 °C": 0.73, "400 °C": 0.82}, "share_of_the_network's_resistance_in_r²SCAN": {"100 °C": "0%", "400 °C": "0%"}, "sets_the_barrier_in": ["HISS"]}], "long-range_barrier_eV": {"r²SCAN": 1.49}, "its_range_across_methods": {"eV": 0.06, "percent_of_their_mean": 4}, "that_barrier_plus_the_lowest_site's_formation_energy_eV": {"r²SCAN": 2.98, "HSE06": 3.16, "DD-PBE0": 3.84, "HISS": 4.19, "HSE06, relaxed": 3.23}, "plainly_relaxed_vacancies_over_the_lowest_site_in_r²SCAN_eV": {"least": 0.03, "median": 1.45}, "level_(+2/0)_between_the_lowest_forms,_from_the_conduction_edge_eV": {"r²SCAN": 0.54, "HSE06": 0.35, "DD-PBE0": 0.02, "HISS": 0.08, "HSE06, relaxed": 0.32}, "diffusivity": {"100 °C": {"log10_of_D_in_cm²/s": {"r²SCAN": -22.0, "HSE06": -21.6, "DD-PBE0": -21.7, "HISS": -22.7, "HSE06, relaxed": -21.8}, "range_in_decades": 1.1, "log10_of_D_at_the_edge": {"r²SCAN": -22.0, "HSE06": -21.6, "DD-PBE0": -21.8, "HISS": -22.7, "HSE06, relaxed": -21.8}}, "200 °C": {"log10_of_D_in_cm²/s": {"r²SCAN": -17.7, "HSE06": -17.4, "DD-PBE0": -17.4, "HISS": -18.2, "HSE06, relaxed": -17.5}, "range_in_decades": 0.8, "log10_of_D_at_the_edge": {"r²SCAN": -17.7, "HSE06": -17.4, "DD-PBE0": -17.5, "HISS": -18.2, "HSE06, relaxed": -17.5}}, "300 °C": {"log10_of_D_in_cm²/s": {"r²SCAN": -14.9, "HSE06": -14.6, "DD-PBE0": -14.7, "HSE06, relaxed": -14.7}, "range_in_decades": 0.6, "log10_of_D_at_the_edge": {"r²SCAN": -14.9, "HSE06": -14.6, "HSE06, relaxed": -14.7}}, "400 °C": {"log10_of_D_in_cm²/s": {"r²SCAN": -12.9, "HSE06": -12.7, "DD-PBE0": -12.8, "HISS": -13.2, "HSE06, relaxed": -12.8}, "range_in_decades": 0.4, "log10_of_D_at_the_edge": {"r²SCAN": -12.9, "HSE06": -12.7, "DD-PBE0": -12.9, "HISS": -13.2, "HSE06, relaxed": -12.8}}}, "Arrhenius_fit_of_D": {"activation_energy_eV": {"HSE06": 1.48, "DD-PBE0": 1.49}, "log10_of_D0_in_cm²/s": {"r²SCAN": -1.7, "HSE06": -1.7, "DD-PBE0": -1.6, "HISS": -1.2}}, "notes": ["The defect was undone at 65 minima of charge +2, and gains of up to 0.28 eV were added back at 13 of all 555. Without that, r²SCAN's barrier in the search would be 1.78 eV and not 1.50."], "run_times": ["rough r²SCAN relaxations of a search, in our DFT code, 244 runs (174 atoms): 47 to 1,107 s each on 4 vCPUs (AMD EPYC, Intel Xeon).", "rough r²SCAN searches for saddles, from guesses or nudged elastic bands, with their descents, in our DFT code, 240 runs (173 atoms): 280 to 5,044 s each on 4 vCPUs (AMD EPYC, Intel Xeon).", "rough r²SCAN nudged elastic bands with twice the images, and their saddles and descents, in our DFT code (173 atoms): 1,159 s on 8 vCPUs (AMD EPYC).", "r²SCAN relaxation and single point, in our DFT code, 7 runs (173 atoms): 178 to 952 s each on 8 vCPUs (AMD EPYC, Intel Xeon).", "single points in HSE06, DD-PBE0, HISS, with the search for lower states, in our DFT code, 7 runs (173 atoms): 683 to 1,622 s each on 16 vCPUs (AMD EPYC, Intel Xeon).", "HSE06 relaxation and single point, in our DFT code, 6 runs (173 atoms): 23 to 29 s each on one H100.", "the whole cell's rough r²SCAN force constants, by finite differences, in our DFT code, 14 runs (173 atoms): 7,015 to 18,633 s each on 4 vCPUs (AMD EPYC, Intel Xeon).", "single points in HSE06, DD-PBE0, HISS, with the search for lower states, in our DFT code, 15 runs (173 atoms): 42 to 76 s each on one H100.", "HSE06 relaxation and single point, in our DFT code (173 atoms): 644 s on 16 vCPUs (Intel Xeon).", "r²SCAN saddle search and single point, in our DFT code, 15 runs (173 atoms): 225 to 531 s each on 8 vCPUs (AMD EPYC, Intel Xeon).", "HSE06 saddle search and single point, in our DFT code, 5 runs (173 atoms): 1,172 to 1,909 s each on 16 vCPUs (AMD EPYC, Intel Xeon).", "HSE06 saddle search and single point, in our DFT code, 10 runs (173 atoms): 32 to 59 s each on one H100.", "the whole cell's rough r²SCAN force constants, by finite differences, in our DFT code, 8 runs (173 atoms): 149 to 183 s each on one H100.", "the molecule O₂ in each method, in our DFT code (2 atoms): 58 s on one H200."]}